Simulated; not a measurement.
{"formula": "Fr2RbGdF6", "space_group": "Fm-3m", "property": "lattice thermal conductivity", "of": {"temperature_K": 300}, "method": {"name": "harmonic phonons by finite displacements in r²SCAN", "program": "Our DFT code for the forces and phonopy 4.13 for the interpolation, with our own scripts for the force constants and sums", "known_error": "In our tests of r²SCAN, 11 of 136 crystals with a measured structure had an imaginary mode, and in 7 crystals whose lowest mode was at 20i to 73i cm⁻¹, VASP's lay within 9 cm⁻¹ of it."}, "notes": ["The vibrations are calculated without spin–orbit coupling, which can shift them with such heavy atoms.", "The remaining notes are on the crystal's structure and ground state.", "Nearly all the compounds of Fr from which the hull is built are copies of like elements' compounds, so a missing competing phase is likelier than usual.", "The gap of a halide in r²SCAN is typically 25 to 35% too narrow, by our tests.", "With spin–orbit coupling a gap in r²SCAN is usually too narrow, so it needn't be nearer the real one than the gap without.", "r²SCAN can choose the wrong magnetic order, or give one to a crystal that really has none."], "caution": "Some of these results are doubtful; see the notes after them.", "structure": {"cell": {"a": 9.783}, "sites": [["Fr", "8c", 0.25, 0.25, 0.25], ["Rb", "4a", 0, 0, 0], ["Gd", "4b", 0.5, 0.5, 0.5], ["F", "24e", 0.2739, 0, 0]], "relaxed_in": "r²SCAN", "starting_structure": "a guess, made by putting other elements into another crystal's structure, with its cell estimated from like compounds, by learned potentials and a fit to DFT's volumes"}, "values": {"conductivity_W_per_m_K": null}, "ground_state": {"method": "r²SCAN", "program": "our DFT code", "energy_above_hull_meV_per_atom": 0, "magnetic_order": "ferromagnetic", "kind_of_order_is_decided_in_this_method": false}, "notes_on_the_results": {"notes": ["No conductivity was calculated, since the Boltzmann equation needs every phonon to be real.", "There are imaginary modes at 3 of the 3 wavevectors that were calculated. The lowest calculated mode is 60i cm⁻¹ at Γ. It has 100% of its kinetic energy on F. F moves furthest. So the crystal would distort at 0 K, unless zero-point motion prevents it. Heat can make such a structure stable, which harmonic phonons can't show.", "The remaining notes are on the crystal's structure and ground state.", "The magnetic order is undecided, since the lowest states are too close to rank with confidence.", "The gap depends on the order: in r²SCAN and on the same k-points, another state, with opposed spins and no net moment, has a gap that is 0.07 eV wider."]}, "run_times": {"this_property": ["Our DFT code, r²SCAN single point, 5 runs (10 atoms, 4×4×4 k-mesh, spin-polarised): 20 s to 2.0 min each on 4 vCPUs (AMD EPYC), summing to 8.0 min.", "Our DFT code, r²SCAN single point, 8 runs (20 atoms, 32 k-points, spin-polarised): 61 to 81 s each on 16 vCPUs (AMD EPYC), summing to 9.2 min.", "Our DFT code, PBEsol single point, 2 runs (10 atoms, spin-polarised): 5 s (4×4×4 k-mesh) and 9 s (6×6×6 k-mesh) on 4 vCPUs (AMD EPYC).", "Our DFT code, PBEsol relaxation (10 atoms, 4×4×4 k-mesh, spin-polarised, 4 steps): 14 s on 4 vCPUs (AMD EPYC).", "Our DFT code, PBEsol single point with band energies, 2 runs (10 atoms, 6×6×6 k-mesh, spin-polarised): 10 s (bands at 5 k-points) and 13 s (bands at 20 k-points) on 4 vCPUs (AMD EPYC).", "Our DFT code, PBEsol DFPT permittivity and Born charges with their ground state (10 atoms, 4×4×4 k-mesh, spin-polarised): 45 s on 4 vCPUs (AMD EPYC).", "phonopy, phonon spectrum and thermal properties from given force constants (10 atoms): 3 s on 4 vCPUs (AMD EPYC).", "phonopy, phonon density of states from given force constants (10 atoms): 3 s on 4 vCPUs (AMD EPYC).", "Together these used 3.1 vCPU-hours."]}}